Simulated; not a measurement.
{"step": "CH3C(C)NCHCHN* → CH3CC* + NCHCHN*", "face": "NiAl(110)", "method": "r²SCAN+rVV10 single points in two plane-wave PAW programs, our DFT code and VASP 6.6.1 (at 600 eV, mostly on its GW or hard potentials, with real-space projectors and from a rough start in RPBE), on a saddle and the minima on its two sides, as rev-vdW-DF2 made them from a learned potential's path. They share the slab of 64 atoms, the k-mesh and the smearing. Both values are without spin, so that they can be compared. rev-vdW-DF2 found no moment at the saddle, though r²SCAN may have a lower, magnetic state. The minima needn't be the lowest states of the reactants and products, and a star marks what is adsorbed. This tests the programs, and says nothing of the functional's own error.", "bonded": {"before": "C to 2 Al and 2 Ni; C to 1 Al; N to 1 Al; N to 2 Al and 1 Ni", "top": "C to 2 Al and 2 Ni; C to 1 Al and 1 Ni; N to 2 Al and 1 Ni (×2)", "after": "C to 2 Al and 2 Ni; C to 1 Al and 1 Ni; N to 2 Al and 1 Ni (×2)"}, "top_above_the_minimum_before_it_eV": {"our DFT code": 0.456, "VASP": 0.454, "difference": "0.002 eV, 0.4% of their mean size"}, "top_above_the_minimum_after_it_eV": {"our DFT code": 0.868, "VASP": 0.857, "difference": "0.011 eV, 1.3% of their mean size"}, "run_times": ["r²SCAN+rVV10 single point on a slab in our DFT code, with a search for lower electronic states, 3 runs (76 atoms): 113 to 143 s each on 16 vCPUs (AMD EPYC)."]}